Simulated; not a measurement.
{"series": "Ordered monolayers: R–PO(OH)₂ → RPO₃H* + H*; bare Cu₂O(111); 4.84 molecules per nm²", "what_changes": "the tail", "about": "These values are gathered from the members' own records, and the series may have further members that aren't given here. A pair of members is compared in the methods that have both. The methods disagree on it if two put it in opposite orders, each by more than any stated margin, and it's otherwise too close to tell if one is within that margin. Signs are counted likewise. A percentage is null where the mean size is within the margin. Agreement between methods doesn't show that they're right.", "quantities": [{"quantity": "the energy of the equation, per molecule, in eV", "methods_and_checks": ["Plane-wave PAW DFT in VASP 6.6.1, at 0 K with no vibrations. rev-vdW-DF2 relaxed the structures, and r²SCAN+rVV10, optB88-vdW and BEEF-vdW are single points on those. These calculations missed our marks against measured monolayers, as their changes of work function are off by 69 to 87%, mostly too negative, and their energies are unchecked. A second, harder search of 55 random layers found a packing over 0.1 eV lower for 3 of them, by up to 0.3 eV (16%). It moved their changes of work function, which depend strongly on the packing, by about 0.14 eV (12%) on average, and by up to 1.6 eV."], "members": [{"member": "R = ethyl", "note": "Not every molecule has a bond to the face, going by distances. Protons moved as it relaxed. In each cell the molecules have given 2 to the face, where by the equation they give 3. The values are of the relaxed structure. One of the face's Cu has moved by 0.9 Å under the layer, and the values include that change of the face.", "rev-vdW-DF2": -2.07, "r²SCAN+rVV10": -2.27, "optB88-vdW": -2.27, "BEEF-vdW": -1.62}, {"member": "R = butyl", "note": "Not every molecule has a bond to the face, going by distances. Protons moved as it relaxed. In each cell the molecules have given 2 to the face, where by the equation they give 3. The values are of the relaxed structure. One of the face's Cu has moved by 1.1 Å under the layer, and the values include that change of the face.", "rev-vdW-DF2": -2.17, "r²SCAN+rVV10": -2.37, "optB88-vdW": -2.44, "BEEF-vdW": -1.68}, {"member": "R = phenyl", "note": "Not every molecule has a bond to the face, going by distances. Protons moved as it relaxed. In each cell the molecules have given 2 to the face, where by the equation they give 3. The values are of the relaxed structure. One of the face's Cu has moved by 0.9 Å under the layer, and the values include that change of the face.", "rev-vdW-DF2": -2.18, "r²SCAN+rVV10": -2.43, "optB88-vdW": -2.46, "BEEF-vdW": -1.6}, {"member": "R = benzyl", "note": "Not every molecule has a bond to the face, going by distances. Protons moved as it relaxed. In each cell the molecules have given 2 to the face, where by the equation they give 3. The values are of the relaxed structure. One of the face's Cu has moved by 1.0 Å under the layer, and the values include that change of the face.", "rev-vdW-DF2": -2.18, "r²SCAN+rVV10": -2.39, "optB88-vdW": -2.49, "BEEF-vdW": -1.52}, {"member": "R = 11-aminoundecyl", "note": "Not every molecule has a bond to the face, going by distances. Protons moved as it relaxed. In each cell the molecules have given 2 to the face, where by the equation they give 3. The values are of the relaxed structure. One of the face's Cu has moved by 1.0 Å under the layer, and the values include that change of the face.", "rev-vdW-DF2": -2.86, "r²SCAN+rVV10": -3.08, "optB88-vdW": -3.41, "BEEF-vdW": -2.18}, {"member": "R = 11-hydroxyundecyl", "note": "Not every molecule has a bond to the face, going by distances. Protons moved as it relaxed. In each cell the molecules have given 2 to the face, where by the equation they give 3. The values are of the relaxed structure. One of the face's Cu has moved by 0.9 Å under the layer, and the values include that change of the face.", "rev-vdW-DF2": -2.9, "r²SCAN+rVV10": -3.09, "optB88-vdW": -3.42, "BEEF-vdW": -2.28}, {"member": "R = undec-10-enyl", "note": "Not every molecule has a bond to the face, going by distances. Protons moved as it relaxed. In each cell the molecules have given 2 to the face, where by the equation they give 3. The values are of the relaxed structure. One of the face's Cu has moved by 1.0 Å under the layer, and the values include that change of the face.", "rev-vdW-DF2": -2.72, "r²SCAN+rVV10": -2.94, "optB88-vdW": -3.23, "BEEF-vdW": -2.08}, {"member": "R = undecyl", "note": "Not every molecule has a bond to the face, going by distances. Protons moved as it relaxed. In each cell the molecules have given 2 to the face, where by the equation they give 3. The values are of the relaxed structure. One of the face's Cu has moved by 0.9 Å under the layer, and the values include that change of the face.", "rev-vdW-DF2": -2.76, "r²SCAN+rVV10": -2.94, "optB88-vdW": -3.27, "BEEF-vdW": -2.18}, {"member": "R = biphenyl-4-yl", "note": "Not every molecule has a bond to the face, going by distances. Protons moved as it relaxed. In each cell the molecules have given 2 to the face, where by the equation they give 3. The values are of the relaxed structure. One of the face's Cu has moved by 1.0 Å under the layer, and the values include that change of the face.", "rev-vdW-DF2": -2.55, "r²SCAN+rVV10": -2.82, "optB88-vdW": -2.97, "BEEF-vdW": -1.81}, {"member": "R = octadecyl", "note": "Not every molecule has a bond to the face, going by distances. Protons moved as it relaxed. In each cell the molecules have given 2 to the face, where by the equation they give 3. The values are of the relaxed structure. One of the face's Cu has moved by 1.0 Å under the layer, and the values include that change of the face.", "rev-vdW-DF2": -3.37, "r²SCAN+rVV10": -3.58, "optB88-vdW": -4.14, "BEEF-vdW": -2.61}], "agreement": {"margin": 0.1, "all methods": {"on_each_member's_sign": {"agree": 10, "disagree": 0}, "on_each_pair's_order": {"agree": 34, "disagree": 0, "too_close_to_tell": 11}}, "r²SCAN+rVV10 against rev-vdW-DF2": {"on_each_member's_sign": {"agree": 10, "disagree": 0}, "on_each_pair's_order": {"agree": 38, "disagree": 0, "too_close_to_tell": 7}, "mean_difference": -0.215, "mean_absolute_difference_as_percent_of_the_mean_size": 8.3, "mean_absolute_difference_in_changes_between_members_as_percent_of_their_mean_size": 6.3}, "optB88-vdW against rev-vdW-DF2": {"on_each_member's_sign": {"agree": 10, "disagree": 0}, "on_each_pair's_order": {"agree": 38, "disagree": 0, "too_close_to_tell": 7}, "mean_difference": -0.434, "mean_absolute_difference_as_percent_of_the_mean_size": 16.8, "mean_absolute_difference_in_changes_between_members_as_percent_of_their_mean_size": 40.6}, "BEEF-vdW against rev-vdW-DF2": {"on_each_member's_sign": {"agree": 10, "disagree": 0}, "on_each_pair's_order": {"agree": 34, "disagree": 0, "too_close_to_tell": 11}, "mean_difference": 0.62, "mean_absolute_difference_as_percent_of_the_mean_size": 24.1, "mean_absolute_difference_in_changes_between_members_as_percent_of_their_mean_size": 24.0}}}, {"quantity": "the change of work function, in eV", "methods_and_checks": ["Plane-wave PAW DFT in VASP 6.6.1, at 0 K with no vibrations. rev-vdW-DF2 relaxed the structures, and r²SCAN+rVV10, optB88-vdW and BEEF-vdW are single points on those. These calculations missed our marks against measured monolayers, as their changes of work function are off by 69 to 87%, mostly too negative, and their energies are unchecked. A second, harder search of 55 random layers found a packing over 0.1 eV lower for 3 of them, by up to 0.3 eV (16%). It moved their changes of work function, which depend strongly on the packing, by about 0.14 eV (12%) on average, and by up to 1.6 eV."], "members": [{"member": "R = ethyl", "note": "Not every molecule has a bond to the face, going by distances. Protons moved as it relaxed. In each cell the molecules have given 2 to the face, where by the equation they give 3. The values are of the relaxed structure. One of the face's Cu has moved by 0.9 Å under the layer, and the values include that change of the face.", "rev-vdW-DF2": -1.16, "r²SCAN+rVV10": -1.15, "optB88-vdW": -1.15, "BEEF-vdW": -0.99}, {"member": "R = butyl", "note": "Not every molecule has a bond to the face, going by distances. Protons moved as it relaxed. In each cell the molecules have given 2 to the face, where by the equation they give 3. The values are of the relaxed structure. One of the face's Cu has moved by 1.1 Å under the layer, and the values include that change of the face.", "rev-vdW-DF2": -1.25, "r²SCAN+rVV10": -1.25, "optB88-vdW": -1.24, "BEEF-vdW": -1.11}, {"member": "R = phenyl", "note": "Not every molecule has a bond to the face, going by distances. Protons moved as it relaxed. In each cell the molecules have given 2 to the face, where by the equation they give 3. The values are of the relaxed structure. One of the face's Cu has moved by 0.9 Å under the layer, and the values include that change of the face.", "rev-vdW-DF2": -1.51, "r²SCAN+rVV10": -1.52, "optB88-vdW": -1.5, "BEEF-vdW": -1.36}, {"member": "R = benzyl", "note": "Not every molecule has a bond to the face, going by distances. Protons moved as it relaxed. In each cell the molecules have given 2 to the face, where by the equation they give 3. The values are of the relaxed structure. One of the face's Cu has moved by 1.0 Å under the layer, and the values include that change of the face.", "rev-vdW-DF2": -0.95, "r²SCAN+rVV10": -0.94, "optB88-vdW": -0.95, "BEEF-vdW": -0.83}, {"member": "R = 11-aminoundecyl", "note": "Not every molecule has a bond to the face, going by distances. Protons moved as it relaxed. In each cell the molecules have given 2 to the face, where by the equation they give 3. The values are of the relaxed structure. One of the face's Cu has moved by 1.0 Å under the layer, and the values include that change of the face.", "rev-vdW-DF2": -1.6, "r²SCAN+rVV10": -1.61, "optB88-vdW": -1.59, "BEEF-vdW": -1.44}, {"member": "R = 11-hydroxyundecyl", "note": "Not every molecule has a bond to the face, going by distances. Protons moved as it relaxed. In each cell the molecules have given 2 to the face, where by the equation they give 3. The values are of the relaxed structure. One of the face's Cu has moved by 0.9 Å under the layer, and the values include that change of the face.", "rev-vdW-DF2": -0.11, "r²SCAN+rVV10": -0.12, "optB88-vdW": -0.1, "BEEF-vdW": 0.03}, {"member": "R = undec-10-enyl", "note": "Not every molecule has a bond to the face, going by distances. Protons moved as it relaxed. In each cell the molecules have given 2 to the face, where by the equation they give 3. The values are of the relaxed structure. One of the face's Cu has moved by 1.0 Å under the layer, and the values include that change of the face.", "rev-vdW-DF2": -0.8, "r²SCAN+rVV10": -0.78, "optB88-vdW": -0.8, "BEEF-vdW": -0.66}, {"member": "R = undecyl", "note": "Not every molecule has a bond to the face, going by distances. Protons moved as it relaxed. In each cell the molecules have given 2 to the face, where by the equation they give 3. The values are of the relaxed structure. One of the face's Cu has moved by 0.9 Å under the layer, and the values include that change of the face.", "rev-vdW-DF2": -1.05, "r²SCAN+rVV10": -1.05, "optB88-vdW": -1.05, "BEEF-vdW": -0.9}, {"member": "R = biphenyl-4-yl", "note": "Not every molecule has a bond to the face, going by distances. Protons moved as it relaxed. In each cell the molecules have given 2 to the face, where by the equation they give 3. The values are of the relaxed structure. One of the face's Cu has moved by 1.0 Å under the layer, and the values include that change of the face.", "rev-vdW-DF2": -1.49, "r²SCAN+rVV10": -1.51, "optB88-vdW": -1.49, "BEEF-vdW": -1.35}, {"member": "R = octadecyl", "note": "Not every molecule has a bond to the face, going by distances. Protons moved as it relaxed. In each cell the molecules have given 2 to the face, where by the equation they give 3. The values are of the relaxed structure. One of the face's Cu has moved by 1.0 Å under the layer, and the values include that change of the face.", "rev-vdW-DF2": -1.17, "r²SCAN+rVV10": -1.17, "optB88-vdW": -1.17, "BEEF-vdW": -1.02}], "agreement": {"margin": 0.3, "all methods": {"on_each_member's_sign": {"agree": 9, "disagree": 0, "too_close_to_tell": 1}, "on_each_pair's_order": {"agree": 28, "disagree": 0, "too_close_to_tell": 17}}, "r²SCAN+rVV10 against rev-vdW-DF2": {"on_each_member's_sign": {"agree": 9, "disagree": 0, "too_close_to_tell": 1}, "on_each_pair's_order": {"agree": 28, "disagree": 0, "too_close_to_tell": 17}, "mean_difference": -0.001, "mean_absolute_difference_as_percent_of_the_mean_size": 0.8, "mean_absolute_difference_in_changes_between_members_as_percent_of_their_mean_size": 2.9}, "optB88-vdW against rev-vdW-DF2": {"on_each_member's_sign": {"agree": 9, "disagree": 0, "too_close_to_tell": 1}, "on_each_pair's_order": {"agree": 28, "disagree": 0, "too_close_to_tell": 17}, "mean_difference": 0.005, "mean_absolute_difference_as_percent_of_the_mean_size": 0.5, "mean_absolute_difference_in_changes_between_members_as_percent_of_their_mean_size": 1.2}, "BEEF-vdW against rev-vdW-DF2": {"on_each_member's_sign": {"agree": 9, "disagree": 0, "too_close_to_tell": 1}, "on_each_pair's_order": {"agree": 28, "disagree": 0, "too_close_to_tell": 17}, "mean_difference": 0.146, "mean_absolute_difference_as_percent_of_the_mean_size": 13.2, "mean_absolute_difference_in_changes_between_members_as_percent_of_their_mean_size": 3.1}}}]}